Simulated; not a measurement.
{"formula": "Mg6Si2N", "space_group": "Fm-3m", "property": "orbital make-up of the electronic states", "method": {"name": "r²SCAN, with Löwdin's projections of the states", "program": "our DFT code", "known_error": "In our tests on 61 crystals, our DFT code and VASP agreed within 0.05 eV on a centre and 1 point on a share nine times in ten, but another choice of orbitals often changes a share by 10 to 60% of itself, and typically moves a centre by 0.1 eV, or by 0.3 for an early metal's d and 0.7 for a metal's p."}, "notes": ["Our DFT code projects the states on free atoms' orbitals, made orthogonal by Löwdin's method, and our own script averages over energy, so counts and shares are approximate.", "A shell's centre is the mean energy of the middle 80% of its filled states, over all its element's atoms, and its marks are the means around their 10% and 90% points. Its count includes its share of the bonds, so a formally empty shell has one too.", "What a shell has below the lowest energy that is counted, as in the 2s bands of N, O and F, is left out, so its count can be short.", "Energies are from the Fermi level, and states are counted down to −12 eV. A shell may have gaps between its marks, so its centre is a mean and needn't be a level. Weight in a distant band can pull a mark far out, and the centre too.", "Densities of states are of both spins, and are converged to about 5%, except beside narrow peaks and in dips. Those at the Fermi level are averaged over about 0.1 eV, so beside a steep edge they take in its tail.", "The rest of the states lies in shells that aren't named, such as most elements' outer s, or in no orbital, as between the atoms. Most metals' empty p shells aren't projected on, so their neighbours' counts and shares take in part of that weight."], "structure": {"cell": {"a": 8.46}, "sites": [["Mg", "24e", 0.2465, 0, 0], ["Si", "8c", 0.25, 0.25, 0.25], ["N", "4a", 0, 0, 0]], "relaxed_in": "r²SCAN", "starting_structure": "a guess, made by putting other elements into a known structure and scaling its cell"}, "values": {"filled_shells": {"Si 3p": {"electrons_per_atom": 4.2, "centre_eV": -2.11, "lower_mark_eV": -4.9, "upper_mark_eV": -0.3}, "N 2p": {"electrons_per_atom": 5.1, "centre_eV": -3.72, "lower_mark_eV": -5.0, "upper_mark_eV": -1.7}}, "states_at_the_fermi_level_per_eV_per_atom": 0.42, "mean_states_per_eV_per_atom_in_ranges_from_the_fermi_level": {"−1.5 to 0 eV": 0.39, "−0.3 to 0 eV": 0.47, "0 to 0.3 eV": 0.31, "0 to 1.5 eV": 0.089}, "shares_at_the_fermi_level_percent": {"Si 3p": 67, "N 2p": 5, "the rest": 28}, "states_at_the_fermi_level_per_eV_per_atom_of_its_element": {"Si 3p": 1.25, "N 2p": 0.19}}, "ground_state": {"method": "r²SCAN", "program": "our DFT code", "energy_above_hull_meV_per_atom": 128, "magnetic_order": "none"}, "notes_on_the_results": {"notes": ["Within 1.5 eV of the Fermi level the density of states, per eV and atom and averaged over about 0.1 eV, is highest (0.53) at −0.30 eV. It stays above half of that from −1.78 to +0.18 eV. Unaveraged, it is under 0.002, as in a gap or a very light band, from about +0.69 to +1.19 eV."]}, "run_times": {"this_property": ["Our DFT code, r²SCAN single point with density of states (9 atoms, 7×7×7 k-mesh, 14×14×14 k-mesh for the density of states): 12 s on 4 vCPUs (AMD EPYC)."]}}